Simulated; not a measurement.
{"formula": "Cd(NH3)2Br2", "space_group": "C2/m", "property": "Bader charges", "method": {"name": "r²SCAN+rVV10, with Bader's analysis of the density", "program": "our DFT code", "known_error": "In our tests on over 100 crystals, our DFT code's and VASP's mean charges of an element differed by 0.01 e in the median, and by about 0.3 e at most, in perchlorates, where our DFT code's match a calculation with all the electrons."}, "notes": ["A Bader charge is not an oxidation state: in a salt it's usually smaller, and in an alloy it also counts how the atoms share the space.", "Our own script averages the atoms' charges, and gives any maximum of the density on a bond between two like atoms of a non-metal or metalloid to those atoms.", "The remaining notes are on the crystal's structure and ground state.", "The gap in r²SCAN+rVV10 is typically 20 to 30% too narrow, by our tests."], "values": {"mean_charges_e": {"Cd": 1.16, "N": -1.16, "H": 0.42, "Br": -0.68}, "mean_basin_volumes_Å3": {"Cd": 16.6, "N": 16.1, "H": 3.8, "Br": 37.1}}, "structure": {"cell": {"a": 8.46, "b": 8.387, "c": 4.115, "beta": 90.21}, "sites": [["Cd", "2a", 0, 0, 0], ["N", "4i", 0.2668, 0, 0.0085], ["H", "4i", 0.3157, 0, 0.7832], ["H", "8j", 0.1894, 0.4026, 0.8729], ["Br", "4h", 0, 0.2359, 0.5]], "relaxed_in": "r²SCAN+rVV10", "starting_structure": "a guess, made by putting other elements into another crystal's structure, and relaxing or resizing it with learned potentials"}, "ground_state": {"method": "r²SCAN+rVV10", "program": "our DFT code", "energy_above_hull_meV_per_atom": 0, "magnetic_order": "none"}, "run_times": {"this_property": ["Our DFT code, r²SCAN+rVV10 single point with Bader charges (11 atoms, 250 k-points): 8 s on 16 vCPUs (Intel Xeon)."]}}